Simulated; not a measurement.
{"material": "Cmc2₁ SrBi₂Ta₂O₉(110) on R3m MoS₂(0001)", "family": "junctions of semiconductors and insulators", "design": {"substrate": "MoS2 R3m", "film": "SrBi2Ta2O9", "fit": 1}, "method": "One abrupt interface between two stoichiometric slabs in vacuum, at 0 K, with the film strained to the substrate. Indices are on the axes of each space group's standard setting. Each crystal was relaxed beforehand in r²SCAN+rVV10 in VASP. The learned potential PET-MAD ranked its faces and endings, and with D3 chose the arrangement, and but for magnetic metals and some other magnets set the film's thinning and inner displacements and each slab's far face, which DFT holds as they are. r²SCAN+rVV10 in our DFT code (PAW, 480 eV, dipole correction) relaxed up to 6 Å on each side of the interface, and the same atoms of each slab alone, for up to three pairs of endings. The values are those of the pair with the highest work of separation less the cost of its two cuts, which is the potential's less what the bare slabs gain in DFT. Band edges are those of the unstrained bulk crystals in HSE06, plus any spin–orbit shift from r²SCAN in VASP, lined up by the atoms' potentials in each slab's middle, and followed to the interface along any field there.", "check_against_measurements": {"summary": "The valence offsets were compared with published measurements on 103 pairs, whatever face was measured, and the conduction offsets on 40, many of them derived from measured gaps. They were 0.91 and 0.93 eV off (root mean square). Half of the valence offsets were within 0.38 eV, but 19 missed by over 1 eV, and the worst by 3.9 eV. Sorted afterwards, those with a face that is said to be made neutral by a partly filled plane, or with a warning of a field, did no better than predicting no change, and those with a gap of over 6 eV were about 1.2 eV off. The work and the dipole are unchecked. About a fifth of the library was added after this comparison: most of its magnets, ordered alloys and semimetals, every crystal of over 24 atoms, and those with Pr, Nd or a noble gas.", "properties": {"valence offset": {"bar": "missed, with a mean error in a change of 0.92 eV, against a bar of 0.35 and 1.76 for predicting no change", "least_change_taken_as_resolved": "0.95 eV"}, "conduction offset": {"bar": "missed, with a mean error in a change of 0.70 eV, against a bar of 0.35 and 1.42 for predicting no change", "least_change_taken_as_resolved": "0.95 eV"}}}, "known_limit": "Our DFT code often warns that a k-mesh, which is shifted off Γ, lacks the crystal's symmetry. For 107 bulk crystals with that warning, the HSE06 gaps were within 0.1 eV of VASP's. Its effect on the slabs is untested.", "warnings": ["Only those faces of SrBi₂Ta₂O₉ that have small cells were tried, so it may have one of lower energy.", "Nothing tests how far the two crystals would react in time, or whether this interface could be grown. Other faces, endings or oxygen contents can give very different values."], "caution": "Some of these results are doubtful; see the notes after them.", "substrate": {"formula": "MoS2", "space_group": "R3m", "lattice_lengths_A": [3.178, 3.178, 18.608], "face": "(0001)", "cells_in_the_ending": 1, "outer_planes_before_relaxing": "S, Mo at 1.6 Å", "on_the_relaxed_bare_face": "each element's outermost atom lies at a depth of 0.0 Å for S and 1.6 Å for Mo", "hse06_gap_eV": 1.41, "r2scan_rvv10_gap_without_spin_orbit_coupling_eV": 1.02, "spin_orbit_coupling_included": true, "bare_ionisation_energy_eV": 5.74, "bare_electron_affinity_eV": 4.33}, "film": {"formula": "SrBi2Ta2O9", "space_group": "Cmc2_1", "lattice_lengths_A": [24.755, 5.533, 5.518], "face": "(110)", "cells_in_the_ending": 1, "outer_planes_before_relaxing": "O, BiO at 1.0 Å, TaO₂ at 1.5 Å, SrO₂ at 1.9 Å (the cut goes through a plane of BiO₃, and leaves it partly filled, with O)", "on_the_relaxed_bare_face": "each element's outermost atom lies at a depth of 0.0 Å for O, 0.8 Å for Bi, 1.1 Å for Ta and 1.3 Å for Sr", "note": "The lattice lengths are the unstrained crystal's, and the bare levels the strained film's.", "hse06_gap_eV": 3.74, "r2scan_rvv10_gap_without_spin_orbit_coupling_eV": 2.9, "spin_orbit_coupling_included": true, "bare_ionisation_energy_eV": 7.32, "bare_electron_affinity_eV": 3.59}, "fit": "1 cell of SrBi₂Ta₂O₉(110) on 8 of MoS₂(0001), with [001] along [10-10], in 70.0 Å² and 208 atoms; the film is strained by +0.2% and −0.3% in the plane and +0.2% along its normal", "values": {"valence_offset_eV": -1.44, "conduction_offset_eV": 0.88, "work_of_separation_J_per_m2": 0.33, "shortest_distance_across_A": 2.78, "interface_dipole_eV": 0.14, "alignment": "straddling (type I), with the lower conduction edge in MoS₂ and the higher valence edge in MoS₂"}, "standard_errors": {"valence_offset_eV": 0.07, "conduction_offset_eV": 0.07, "interface_dipole_eV": 0.04, "shortest_distance_across_A": 0.04}, "definitions": {"valence_offset_eV": "The film's valence edge less the substrate's.", "conduction_offset_eV": "The film's conduction edge less the substrate's.", "work_of_separation_J_per_m2": "The energy to part the interface into two relaxed slabs, with the film still strained.", "shortest_distance_across_A": "The shortest distance between an atom of the substrate and one of the film.", "interface_dipole_eV": "How far joining raises the film's levels against the substrate's, from where a common vacuum level puts them.", "standard_errors": "Rough allowances for tied endings, a field in a slab, charge in r²SCAN's bands or a semimetal's gap on the k-mesh. They aren't statistical, and leave out the method's own error."}, "search": ["the learned potential PET-MAD, with D3's dispersion, relaxed 48 placings of 3 pairs of endings, and has a work of separation of 0.39 J/m² for this one", "MoS₂ ends, before relaxing and in one cell of its face, in S, Mo at 1.6 Å", "SrBi₂Ta₂O₉ ends, before relaxing and in one cell of its face, in O, BiO at 1.0 Å, TaO₂ at 1.5 Å, SrO₂ at 1.9 Å (the cut goes through a plane of BiO₃, and leaves it partly filled, with O)"], "other_endings": ["in the same DFT with SrBi₂Ta₂O₉ ending in O, BiO at 0.8 Å, TaO₂ at 1.3 Å, SrO₂ at 1.7 Å (the cut goes through a plane of BiO₂, and leaves it partly filled, with O), which ranks 0.01 J/m² behind: valence offset −1.31 eV, conduction offset +1.02 eV, dipole +0.06 eV and work of separation 0.32 J/m², with a bare ionisation energy of 7.11 eV for SrBi₂Ta₂O₉ and O–S nearest across (its joined cell's furthest atom, of O, moved 0.42 Å)", "in the same DFT with SrBi₂Ta₂O₉ ending in BiO, O at 0.4 Å, O at 0.7 Å, Ta at 1.2 Å (the cut goes through a plane of BiO₃, and leaves it partly filled, with BiO), which ranks 0.05 J/m² behind: valence offset −1.24 eV, conduction offset +1.08 eV, dipole −0.13 eV and work of separation 0.26 J/m², with a bare ionisation energy of 6.85 eV for SrBi₂Ta₂O₉ and O–S nearest across (its joined cell's furthest atom, of O, moved 1.21 Å; less sure, for a rearranged joined cell)", "another pair of endings ties with the first, in this ranking or in the potential's alone, so its values could have come first"], "bonding": "shortest distance across 2.78 Å (O–S, the film's atom first); contacts within 1.17 times their covalent radii and 0.7 Å of both atoms' shortest: Sr–S 1.4 per nm² at 3.37 Å", "structure": {"cell_A": [[0.0, 5.504, 0.0], [-12.71, 0.0, 0.0], [0.0, 0.0, 60.48]], "symbols": "S Mo S S Mo S S Mo S S Mo S S Mo S S Mo S S Mo S S Mo S S Mo S S Mo S S Mo S S Mo S S Mo S S Mo S S Mo S S Mo S S Mo S S Mo S S Mo S S Mo S S Mo S S Mo S S Mo S S Mo S S Mo S S Mo S S Mo S S Mo S S Mo S S Mo S S Mo S S Mo S O O Bi O Ta O O Sr O Ta O O O Bi Bi O O O Ta O Sr O O Ta O O Bi O O Bi O O Ta O O Sr O Ta O O O Bi Bi O O O Ta O Sr O O Ta O O Bi O O Bi O O Ta O O Sr O Ta O O O Bi Bi O O O Ta O Sr O O Ta O O Bi O O Bi O O Ta O O Sr O Ta O O O Bi Bi O O O Ta O Sr O O Ta O Bi O O", "substrate_atoms": 96, "positions_from_the_learned_potential_A": [[-7.95, 0.93, 7.37], [-7.95, 2.76, 8.93], [-7.95, 0.93, 10.48], [-9.53, 0.0, 13.52], [-9.53, 1.83, 15.07], [-9.53, 0.0, 16.63], [-9.53, 1.83, 19.72], [-7.94, 0.92, 21.27], [-9.53, 1.83, 22.83], [-7.95, 0.92, 25.87], [-7.96, 2.75, 27.43], [-7.97, 0.9, 28.95], [-9.53, 3.68, 7.37], [-9.54, 0.01, 8.93], [-9.53, 3.68, 10.48], [-11.12, 2.75, 13.52], [-11.12, 4.59, 15.07], [-11.12, 2.75, 16.63], [-11.12, 4.59, 19.72], [-9.53, 3.67, 21.27], [-11.12, 4.59, 22.83], [-9.53, 3.65, 25.86], [-9.56, 5.49, 27.4], [-9.56, 3.66, 28.97], [-4.77, 0.93, 7.37], [-4.77, 2.76, 8.93], [-4.77, 0.93, 10.48], [-6.36, 0.0, 13.52], [-6.36, 1.83, 15.07], [-6.36, 0.0, 16.63], [-6.36, 1.83, 19.72], [-4.77, 0.92, 21.27], [-6.36, 1.83, 22.83], [-4.77, 0.91, 25.84], [-4.75, 2.74, 27.4], [-4.74, 0.9, 28.92], [-6.36, 3.68, 7.37], [-6.36, 0.01, 8.93], [-6.36, 3.68, 10.48], [-7.94, 2.75, 13.52], [-7.94, 4.59, 15.07], [-7.94, 2.75, 16.63], [-7.94, 4.59, 19.72], [-6.36, 3.67, 21.27], [-7.94, 4.59, 22.83], [-6.36, 3.66, 25.86], [-6.35, 5.5, 27.4], [-6.34, 3.68, 28.96], [-1.59, 0.93, 7.37], [-1.59, 2.76, 8.93], [-1.59, 0.93, 10.48], [-3.18, 0.0, 13.52], [-3.18, 1.83, 15.07], [-3.18, 0.0, 16.63], [-3.18, 1.83, 19.72], [-1.59, 0.92, 21.27], [-3.18, 1.83, 22.83], [-1.58, 0.91, 25.83], [-1.59, 2.74, 27.38], [-1.58, 0.91, 28.93], [-3.18, 3.68, 7.37], [-3.18, 0.01, 8.93], [-3.18, 3.68, 10.48], [-4.77, 2.75, 13.52], [-4.77, 4.59, 15.07], [-4.77, 2.75, 16.63], [-4.77, 4.59, 19.72], [-3.18, 3.67, 21.27], [-4.77, 4.59, 22.83], [-3.18, 3.65, 25.83], [-3.16, 5.48, 27.37], [-3.16, 3.66, 28.94], [-11.12, 0.93, 7.37], [-11.12, 2.76, 8.93], [-11.12, 0.93, 10.48], [-0.0, 0.0, 13.52], [-0.0, 1.83, 15.07], [-12.71, 0.0, 16.63], [-0.0, 1.83, 19.72], [-11.12, 0.92, 21.27], [-12.71, 1.83, 22.83], [-11.13, 0.9, 25.84], [-11.14, 2.73, 27.4], [-11.15, 0.9, 28.95], [-0.0, 3.68, 7.37], [-0.0, 0.01, 8.93], [-0.0, 3.68, 10.48], [-1.59, 2.75, 13.52], [-1.59, 4.59, 15.07], [-1.59, 2.75, 16.63], [-1.59, 4.59, 19.72], [-0.0, 3.67, 21.27], [-1.59, 4.59, 22.83], [-0.0, 3.65, 25.83], [-0.01, 5.48, 27.38], [-0.01, 3.66, 28.95], [-5.37, 4.56, 53.11], [-1.45, 4.55, 52.26], [-8.48, 3.03, 52.26], [-7.32, 1.02, 52.2], [-5.53, 0.45, 51.96], [-3.54, 0.91, 52.03], [-10.04, 4.44, 51.5], [-3.59, 3.36, 51.84], [-10.01, 1.8, 51.48], [-1.74, 0.39, 51.09], [-5.48, 4.87, 50.45], [-5.45, 2.11, 50.56], [-0.04, 0.76, 50.42], [-11.53, 3.06, 50.43], [-9.18, 0.28, 50.1], [-7.87, 3.42, 50.27], [-2.53, 4.79, 49.81], [-2.38, 2.08, 49.86], [-6.2, 3.34, 49.3], [-10.62, 4.57, 48.89], [-4.3, 0.67, 48.73], [-10.64, 1.81, 48.81], [-4.37, 3.41, 48.49], [-2.26, 3.32, 48.41], [-0.42, 3.56, 48.36], [-6.68, 4.83, 48.01], [-12.16, 0.25, 47.95], [-6.69, 2.08, 47.91], [-2.56, 4.86, 47.12], [-9.78, 3.0, 47.05], [-2.6, 2.11, 46.94], [-8.86, 0.65, 46.65], [-6.98, 0.61, 46.57], [-4.89, 0.66, 46.36], [-11.28, 4.52, 46.21], [-4.92, 3.32, 46.14], [-11.3, 1.78, 46.07], [-2.88, 0.59, 45.66], [-6.88, 4.68, 45.24], [-6.93, 1.93, 45.06], [-1.17, 0.72, 44.91], [-0.11, 3.01, 44.9], [-10.29, 0.23, 44.67], [-9.3, 3.42, 44.64], [-3.57, 4.72, 44.46], [-3.6, 1.97, 44.35], [-7.58, 3.37, 43.88], [-11.84, 4.55, 43.49], [-5.53, 0.57, 43.41], [-11.87, 1.8, 43.35], [-5.6, 3.41, 43.19], [-3.48, 3.34, 42.98], [-1.61, 3.46, 42.91], [-7.87, 4.9, 42.66], [-0.64, 0.26, 42.5], [-7.93, 2.15, 42.4], [-3.77, 4.86, 41.7], [-10.98, 3.0, 41.64], [-3.81, 2.11, 41.52], [-10.07, 0.65, 41.24], [-8.19, 0.61, 41.16], [-6.09, 0.66, 40.95], [-12.48, 4.52, 40.79], [-6.13, 3.32, 40.73], [-12.51, 1.78, 40.66], [-4.09, 0.59, 40.25], [-8.09, 4.68, 39.83], [-8.13, 1.93, 39.64], [-2.38, 0.72, 39.5], [-1.32, 3.01, 39.48], [-11.5, 0.23, 39.26], [-10.51, 3.42, 39.22], [-4.78, 4.72, 39.05], [-4.81, 1.97, 38.94], [-8.79, 3.37, 38.47], [-0.34, 4.55, 38.08], [-6.74, 0.57, 38.0], [-0.37, 1.8, 37.93], [-6.81, 3.41, 37.78], [-4.69, 3.34, 37.57], [-2.82, 3.46, 37.5], [-9.08, 4.9, 37.25], [-1.85, 0.26, 37.09], [-9.14, 2.15, 36.99], [-5.04, 4.74, 36.17], [-12.18, 3.01, 36.17], [-4.97, 1.98, 36.23], [-11.24, 0.83, 35.76], [-9.39, 0.58, 35.72], [-7.31, 0.66, 35.65], [-1.0, 4.57, 35.32], [-7.38, 3.44, 35.42], [-1.02, 1.83, 35.25], [-5.46, 0.57, 34.83], [-9.3, 4.81, 34.28], [-9.1, 2.0, 34.29], [-3.77, 0.63, 33.94], [-2.46, 3.08, 34.04], [-0.14, 0.36, 33.7], [-11.61, 3.43, 33.76], [-6.24, 4.93, 33.53], [-6.07, 2.22, 33.8], [-9.91, 3.12, 33.06], [-1.63, 4.57, 32.65], [-8.12, 0.56, 32.2], [-1.61, 1.72, 32.65], [-8.09, 3.6, 32.11], [-6.09, 3.2, 32.22], [-4.32, 3.77, 31.96], [-3.19, 0.3, 31.9], [-10.24, 1.82, 31.84], [-6.17, 1.67, 31.24]], "relaxed_positions_A": [[-7.95, 0.93, 7.37], [-7.95, 2.76, 8.93], [-7.95, 0.93, 10.48], [-9.53, 0.0, 13.52], [-9.53, 1.83, 15.07], [-9.53, 0.0, 16.63], [-9.53, 1.83, 19.72], [-7.94, 0.92, 21.27], [-9.53, 1.83, 22.83], [-7.95, 0.94, 25.9], [-7.95, 2.77, 27.48], [-7.96, 0.91, 29.0], [-9.53, 3.68, 7.37], [-9.54, 0.01, 8.93], [-9.53, 3.68, 10.48], [-11.12, 2.75, 13.52], [-11.12, 4.59, 15.07], [-11.12, 2.75, 16.63], [-11.12, 4.59, 19.72], [-9.53, 3.67, 21.27], [-11.12, 4.59, 22.83], [-9.53, 3.67, 25.9], [-9.55, 5.51, 27.44], [-9.55, 3.68, 29.02], [-4.77, 0.93, 7.37], [-4.77, 2.76, 8.93], [-4.77, 0.93, 10.48], [-6.36, 0.0, 13.52], [-6.36, 1.83, 15.07], [-6.36, 0.0, 16.63], [-6.36, 1.83, 19.72], [-4.77, 0.92, 21.27], [-6.36, 1.83, 22.83], [-4.78, 0.94, 25.88], [-4.76, 2.77, 27.44], [-4.75, 0.92, 28.96], [-6.36, 3.68, 7.37], [-6.36, 0.01, 8.93], [-6.36, 3.68, 10.48], [-7.94, 2.75, 13.52], [-7.94, 4.59, 15.07], [-7.94, 2.75, 16.63], [-7.94, 4.59, 19.72], [-6.36, 3.67, 21.27], [-7.94, 4.59, 22.83], [-6.37, 3.68, 25.91], [-6.36, 5.52, 27.44], [-6.34, 3.7, 29.01], [-1.59, 0.93, 7.37], [-1.59, 2.76, 8.93], [-1.59, 0.93, 10.48], [-3.18, 0.0, 13.52], [-3.18, 1.83, 15.07], [-3.18, 0.0, 16.63], [-3.18, 1.83, 19.72], [-1.59, 0.92, 21.27], [-3.18, 1.83, 22.83], [-1.58, 0.93, 25.87], [-1.58, 2.76, 27.42], [-1.58, 0.92, 28.97], [-3.18, 3.68, 7.37], [-3.18, 0.01, 8.93], [-3.18, 3.68, 10.48], [-4.77, 2.75, 13.52], [-4.77, 4.59, 15.07], [-4.77, 2.75, 16.63], [-4.77, 4.59, 19.72], [-3.18, 3.67, 21.27], [-4.77, 4.59, 22.83], [-3.18, 3.67, 25.87], [-3.17, 5.51, 27.41], [-3.16, 3.68, 28.98], [-11.12, 0.93, 7.37], [-11.12, 2.76, 8.93], [-11.12, 0.93, 10.48], [0.0, 0.0, 13.52], [0.0, 1.83, 15.07], [-12.71, 0.0, 16.63], [0.0, 1.83, 19.72], [-11.12, 0.92, 21.27], [-12.71, 1.83, 22.83], [-11.12, 0.92, 25.88], [-11.13, 2.75, 27.45], [-11.14, 0.91, 29.0], [-0.0, 3.68, 7.37], [-0.0, 0.01, 8.93], [-0.0, 3.68, 10.48], [-1.59, 2.75, 13.52], [-1.59, 4.59, 15.07], [-1.59, 2.75, 16.63], [-1.59, 4.59, 19.72], [0.0, 3.67, 21.27], [-1.59, 4.59, 22.83], [0.01, 3.67, 25.88], [0.0, 5.5, 27.43], [-0.01, 3.68, 29.0], [-5.36, 4.54, 53.14], [-1.44, 4.53, 52.29], [-8.47, 3.01, 52.29], [-7.31, 1.0, 52.23], [-5.52, 0.43, 51.99], [-3.53, 0.89, 52.06], [-10.03, 4.42, 51.53], [-3.58, 3.33, 51.87], [-9.99, 1.78, 51.51], [-1.73, 0.36, 51.11], [-5.47, 4.85, 50.48], [-5.44, 2.09, 50.59], [-0.03, 0.74, 50.45], [-11.52, 3.04, 50.46], [-9.17, 0.26, 50.13], [-7.85, 3.4, 50.3], [-2.52, 4.77, 49.84], [-2.37, 2.06, 49.89], [-6.19, 3.32, 49.33], [-10.61, 4.54, 48.91], [-4.29, 0.64, 48.75], [-10.63, 1.78, 48.84], [-4.36, 3.39, 48.52], [-2.25, 3.3, 48.44], [-0.4, 3.54, 48.39], [-6.67, 4.81, 48.04], [-12.15, 0.23, 47.98], [-6.68, 2.06, 47.94], [-2.55, 4.84, 47.14], [-9.76, 2.98, 47.08], [-2.59, 2.08, 46.97], [-8.85, 0.63, 46.68], [-6.97, 0.59, 46.6], [-4.87, 0.64, 46.39], [-11.26, 4.5, 46.24], [-4.91, 3.3, 46.17], [-11.29, 1.75, 46.1], [-2.87, 0.56, 45.69], [-6.87, 4.66, 45.27], [-6.91, 1.91, 45.09], [-1.16, 0.7, 44.94], [-0.1, 2.99, 44.92], [-10.28, 0.21, 44.7], [-9.29, 3.4, 44.66], [-3.56, 4.7, 44.49], [-3.59, 1.95, 44.38], [-7.57, 3.34, 43.91], [-11.83, 4.53, 43.52], [-5.52, 0.55, 43.44], [-11.86, 1.78, 43.37], [-5.59, 3.39, 43.22], [-3.47, 3.32, 43.01], [-1.6, 3.44, 42.94], [-7.86, 4.88, 42.69], [-0.63, 0.24, 42.53], [-7.92, 2.13, 42.43], [-3.76, 4.84, 41.73], [-10.97, 2.98, 41.67], [-3.8, 2.08, 41.55], [-10.06, 0.63, 41.27], [-8.18, 0.59, 41.19], [-6.08, 0.64, 40.98], [-12.47, 4.5, 40.82], [-6.12, 3.3, 40.75], [-12.5, 1.75, 40.69], [-4.08, 0.56, 40.28], [-8.08, 4.66, 39.86], [-8.12, 1.91, 39.67], [-2.37, 0.7, 39.53], [-1.31, 2.99, 39.51], [-11.49, 0.21, 39.29], [-10.5, 3.4, 39.25], [-4.77, 4.7, 39.08], [-4.8, 1.95, 38.97], [-8.78, 3.34, 38.5], [-0.33, 4.53, 38.11], [-6.73, 0.55, 38.03], [-0.36, 1.78, 37.96], [-6.8, 3.39, 37.81], [-4.68, 3.32, 37.6], [-2.81, 3.44, 37.53], [-9.07, 4.88, 37.28], [-1.84, 0.24, 37.12], [-9.13, 2.13, 37.02], [-5.01, 4.75, 36.23], [-12.19, 2.99, 36.23], [-4.97, 1.99, 36.22], [-11.25, 0.79, 35.81], [-9.4, 0.56, 35.76], [-7.3, 0.64, 35.67], [-0.99, 4.55, 35.35], [-7.38, 3.4, 35.44], [-1.01, 1.81, 35.28], [-5.45, 0.55, 34.87], [-9.3, 4.79, 34.32], [-9.13, 2.0, 34.33], [-3.77, 0.63, 33.95], [-2.45, 3.06, 34.08], [-0.12, 0.33, 33.73], [-11.62, 3.46, 33.72], [-6.21, 4.86, 33.59], [-6.12, 2.15, 33.79], [-9.92, 3.11, 33.07], [-1.63, 4.55, 32.69], [-8.08, 0.56, 32.35], [-1.62, 1.7, 32.67], [-8.09, 3.62, 32.12], [-6.1, 3.17, 32.23], [-4.33, 3.75, 31.98], [-3.17, 0.28, 31.93], [-10.2, 1.78, 31.87], [-6.18, 1.65, 31.23]], "largest_force_eV_per_A": 0.044}, "notes_on_the_results": {"warnings": ["SrBi₂Ta₂O₉'s bare levels, and so the dipole, are those of its partly filled plane, and may be far from a real surface's. So may the line-up, where the crystals hardly bond."]}, "run_times": ["structure search with the learned potential PET-MAD and D3 (208 atoms): 788 s on 16 vCPUs (Intel Xeon).", "r²SCAN+rVV10 potentials and edges of a bulk crystal in our DFT code, 2 runs (3 to 28 atoms): 9 to 16 s each on 16 vCPUs (AMD EPYC).", "HSE06 band edges of a bulk crystal in our DFT code (3 atoms): 17 s on 16 vCPUs (AMD EPYC).", "HSE06 band edges of a bulk crystal in our DFT code (28 atoms): 33 s on 60 vCPUs (AMD EPYC).", "r²SCAN+rVV10 relaxation of a slab in our DFT code, 7 runs (96 to 208 atoms): 69 to 1,660 s each on 16 vCPUs (AMD EPYC, Intel Xeon).", "r²SCAN+rVV10 single point of a slab in our DFT code, 7 runs (96 to 208 atoms): 31 to 296 s each on 16 vCPUs (AMD EPYC)."]}